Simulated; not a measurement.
{"material": "F-43m AlSb(100) on P2₁2₁2₁ As₂O₅(100)", "family": "junctions of semiconductors and insulators", "design": {"substrate": "As2O5", "film": "AlSb", "fit": 1}, "method": "One abrupt interface between two stoichiometric slabs in vacuum, at 0 K, with the film strained to the substrate. Indices are on the axes of each space group's standard setting. Each crystal was relaxed beforehand in r²SCAN+rVV10 in VASP. The learned potential PET-MAD ranked its faces and endings, and with D3 chose the arrangement, and but for magnetic metals and some other magnets set the film's thinning and inner displacements and each slab's far face, which DFT holds as they are. r²SCAN+rVV10 in our DFT code (PAW, 480 eV, dipole correction) relaxed up to 6 Å on each side of the interface, and the same atoms of each slab alone, for up to three pairs of endings. The values are those of the pair with the highest work of separation less the cost of its two cuts, which is the potential's less what the bare slabs gain in DFT. That pair's bare substrate is then looked up in a table, made once beforehand, of the slabs that this library's calculations relaxed for the same cut of that face. The lowest in the same cell and on the same k-mesh is taken, unless one on another mesh, or in a smaller cell that tiles this one, is clearly lower. Any with more paired anions is passed over. The table's slab is run as it stands, in this cell and on this k-mesh, and here it's 0.20 J/m² lower than the search's own. So the work of separation, the substrate's bare levels and the dipole are that slab's. The bare film is the search's own, and may not be its lowest. The field that carries the joined cell's band edges to the interface is still fitted with the search's own slab. Band edges are those of the unstrained bulk crystals in HSE06, plus any spin–orbit shift, lined up by the atoms' potentials in each slab's middle, and followed to the interface along any field there. The spin–orbit shifts of As₂O₅ and AlSb are from r²SCAN in VASP.", "check_against_measurements": {"summary": "The valence offsets were compared with published measurements on 103 pairs, whatever face was measured, and the conduction offsets on 40, many of them derived from measured gaps. They were 0.91 and 0.93 eV off (root mean square). Half of the valence offsets were within 0.38 eV, but 19 missed by over 1 eV, and the worst by 3.9 eV. Sorted afterwards, those with a face that is said to be made neutral by a partly filled plane, or with a warning of a field, did no better than predicting no change, and those with a gap of over 6 eV were about 1.2 eV off. The work and the dipole are unchecked. About a fifth of the library was added after this comparison: most of its magnets, ordered alloys and semimetals, every crystal of over 24 atoms, and those with Pr, Nd or a noble gas.", "properties": {"valence offset": {"bar": "missed, with a mean error in a change of 0.92 eV, against a bar of 0.35 and 1.76 for predicting no change", "least_change_taken_as_resolved": "0.95 eV"}, "conduction offset": {"bar": "missed, with a mean error in a change of 0.70 eV, against a bar of 0.35 and 1.42 for predicting no change", "least_change_taken_as_resolved": "0.95 eV"}}}, "known_limit": "Our DFT code often warns that a k-mesh, which is shifted off Γ, lacks the crystal's symmetry. For 107 bulk crystals with that warning, the HSE06 gaps were within 0.1 eV of VASP's. Its effect on the slabs is untested.", "warnings": ["Only those faces of As₂O₅ that have small cells were tried, so it may have one of lower energy.", "Nothing tests how far the two crystals would react in time, or whether this interface could be grown. Other faces, endings or oxygen contents can give very different values."], "caution": "Some of these results are doubtful; see the notes after them.", "substrate": {"formula": "As2O5", "space_group": "P2_12_12_1", "lattice_lengths_A": [4.635, 8.477, 8.655], "face": "(100)", "cells_in_the_ending": 1, "outer_planes_before_relaxing": "AsO, AsO₂ at 1.2 Å, O at 1.4 Å, O at 1.8 Å (the cut goes through a plane of As₂O₃, and leaves it partly filled, with AsO)", "on_the_relaxed_bare_face": "each element's outermost atom lies at a depth of 0.0 Å for O and 0.3 Å for As", "hse06_gap_eV": 3.79, "r2scan_rvv10_gap_without_spin_orbit_coupling_eV": 2.52, "spin_orbit_coupling_included": true, "bare_ionisation_energy_eV": 9.12, "bare_electron_affinity_eV": 5.33}, "film": {"formula": "AlSb", "space_group": "F-43m", "lattice_lengths_A": [6.165, 6.165, 6.165], "face": "(100)", "cells_in_the_ending": 2, "outer_planes_before_relaxing": "Al, Sb₂ at 1.5 Å", "on_the_relaxed_bare_face": "each element's outermost atom lies at a depth of 0.0 Å for Sb and 0.4 Å for Al", "note": "The lattice lengths are the unstrained crystal's, and the bare levels the strained film's.", "hse06_gap_eV": 1.55, "r2scan_rvv10_gap_without_spin_orbit_coupling_eV": 1.45, "spin_orbit_coupling_included": true, "bare_ionisation_energy_eV": 5.18, "bare_electron_affinity_eV": 3.62}, "fit": "4 cells of AlSb(100) on 1 of As₂O₅(100), with [01-1] along [010], in 73.4 Å² and 176 atoms; the film is strained by −0.7% and −2.8% in the plane and +1.9% along its normal", "values": {"valence_offset_eV": 2.86, "conduction_offset_eV": 0.62, "work_of_separation_J_per_m2": 2.68, "shortest_distance_across_A": 1.72, "interface_dipole_eV": -1.09, "alignment": "staggered (type II), with the lower conduction edge in As₂O₅ and the higher valence edge in AlSb"}, "standard_errors": {}, "definitions": {"valence_offset_eV": "The film's valence edge less the substrate's.", "conduction_offset_eV": "The film's conduction edge less the substrate's.", "work_of_separation_J_per_m2": "The energy to part the interface into two relaxed slabs, with the film still strained.", "shortest_distance_across_A": "The shortest distance between an atom of the substrate and one of the film.", "interface_dipole_eV": "How far joining raises the film's levels against the substrate's, from where a common vacuum level puts them."}, "search": ["the learned potential PET-MAD, with D3's dispersion, relaxed 48 placings of 6 pairs of endings, and has a work of separation of 2.80 J/m² for this one, against its own bare slabs", "As₂O₅ ends, before relaxing and in one cell of its face, in AsO, AsO₂ at 1.2 Å, O at 1.4 Å, O at 1.8 Å (the cut goes through a plane of As₂O₃, and leaves it partly filled, with AsO)", "AlSb(100) is made neutral by a partly filled outer plane, and ends, before relaxing and in 2 cells of its face, in Al, Sb₂ at 1.5 Å"], "other_endings": null, "bonding": "shortest distance across 1.72 Å (Al–O, the film's atom first); contacts within 1.17 times their covalent radii and 0.7 Å of both atoms' shortest: Al–O 6.8 per nm² at 1.72–1.83 Å, Al–As 1.4 per nm² at 2.50 Å, Sb–As 2.7 per nm² at 2.77–2.93 Å", "structure": {"cell_A": [[8.477, 0.0, 0.0], [0.0, 8.655, 0.0], [0.0, 0.0, 57.6]], "symbols": "O As O O As O O O O O As As O O O O As As O O O O O O As As O O O O As As O O O O O O As As O O O O As As O O O O O O As As O O O O As As O O O O O O As As O O O O As As O O O O O O As As O O O O As As O O O O O O As As O O O O As As O O O O O As O O As O Al Sb Sb Al Al Sb Sb Al Al Sb Sb Al Al Sb Sb Al Al Sb Sb Al Al Sb Sb Al Al Sb Sb Al Al Sb Sb Al Al Sb Sb Al Al Sb Sb Al Al Sb Sb Al Al Sb Sb Al Al Sb Sb Al Al Sb Sb Al Al Sb Sb Al Al Sb Sb Al", "substrate_atoms": 112, "positions_from_the_learned_potential_A": [[8.24, 7.53, 6.99], [7.15, 3.6, 7.32], [8.37, 4.79, 7.83], [5.81, 4.05, 8.41], [8.11, 6.5, 8.2], [7.86, 2.22, 8.27], [6.46, 6.48, 8.82], [1.86, 1.46, 9.53], [4.45, 1.48, 9.22], [0.74, 6.54, 9.52], [5.69, 5.18, 9.77], [0.13, 1.79, 9.73], [2.02, 0.06, 9.39], [8.09, 0.26, 10.19], [4.34, 4.17, 10.39], [6.99, 4.86, 10.82], [4.52, 2.4, 10.53], [1.08, 7.85, 10.74], [4.89, 6.61, 10.53], [0.18, 3.01, 10.9], [6.2, 2.31, 11.05], [2.28, 6.56, 11.37], [8.23, 7.18, 11.75], [3.42, 2.22, 11.84], [7.19, 3.47, 11.98], [3.87, 6.8, 11.88], [1.51, 0.39, 12.03], [4.18, 8.44, 12.19], [8.46, 4.49, 12.82], [5.8, 3.92, 13.0], [8.19, 6.15, 13.08], [2.95, 0.87, 13.01], [7.58, 2.06, 13.08], [4.06, 5.78, 13.2], [6.56, 6.48, 13.44], [1.91, 2.15, 13.84], [4.42, 1.45, 13.99], [0.92, 6.44, 14.17], [5.53, 5.18, 14.23], [0.28, 1.87, 14.26], [2.68, 8.29, 14.35], [0.04, 0.21, 14.56], [4.28, 4.12, 15.04], [6.92, 4.7, 15.25], [4.52, 2.46, 15.34], [1.29, 7.8, 15.37], [5.16, 6.54, 15.43], [0.18, 2.88, 15.61], [6.15, 2.18, 15.76], [2.33, 6.5, 16.16], [8.29, 7.21, 16.31], [3.31, 2.22, 16.49], [7.19, 3.48, 16.55], [3.96, 6.78, 16.58], [1.56, 0.37, 16.67], [4.2, 8.45, 16.88], [8.44, 4.53, 17.36], [5.79, 3.96, 17.57], [8.2, 6.2, 17.66], [2.95, 0.85, 17.69], [7.55, 2.11, 17.74], [4.06, 5.78, 17.93], [6.56, 6.48, 18.08], [1.91, 2.15, 18.47], [4.42, 1.45, 18.62], [0.92, 6.44, 18.81], [5.53, 5.18, 18.87], [0.28, 1.87, 18.89], [2.68, 8.29, 18.98], [0.04, 0.21, 19.19], [4.28, 4.12, 19.68], [6.92, 4.7, 19.89], [4.52, 2.46, 19.98], [1.29, 7.8, 20.0], [5.16, 6.54, 20.06], [0.18, 2.88, 20.25], [6.15, 2.18, 20.4], [2.31, 6.53, 20.85], [8.33, 7.24, 21.05], [3.31, 2.26, 21.14], [7.18, 3.47, 21.15], [3.96, 6.78, 21.19], [1.54, 0.39, 21.31], [4.19, 8.45, 21.51], [8.45, 4.52, 22.05], [5.78, 3.94, 22.21], [8.16, 6.17, 22.32], [2.94, 0.89, 22.24], [7.52, 2.13, 22.44], [4.04, 5.78, 22.55], [6.54, 6.44, 22.65], [1.86, 2.1, 23.17], [4.33, 1.44, 23.29], [0.65, 6.33, 23.79], [5.51, 5.16, 23.47], [0.23, 1.84, 23.57], [2.68, 8.19, 23.58], [8.46, 0.13, 23.75], [4.18, 4.16, 24.32], [6.74, 4.7, 24.62], [4.27, 2.48, 24.63], [1.3, 7.83, 24.48], [5.2, 6.73, 24.56], [0.01, 2.61, 25.06], [5.75, 2.14, 25.35], [2.42, 6.45, 25.62], [2.98, 2.27, 25.68], [4.12, 6.96, 25.77], [1.23, 0.12, 25.95], [4.04, 8.62, 26.09], [2.59, 0.89, 26.94], [4.34, 5.96, 27.13], [2.27, 1.62, 49.77], [0.45, 5.93, 50.61], [4.08, 5.94, 50.6], [0.16, 8.1, 49.01], [4.39, 8.1, 49.01], [2.27, 8.13, 47.37], [2.27, 3.73, 47.37], [2.26, 1.6, 45.82], [2.26, 5.93, 45.82], [0.15, 5.93, 44.23], [4.38, 5.93, 44.23], [0.15, 8.09, 42.68], [4.38, 8.09, 42.68], [2.26, 8.09, 41.09], [2.26, 3.77, 41.09], [2.26, 1.6, 39.54], [2.26, 5.93, 39.54], [0.15, 5.93, 37.95], [4.38, 5.93, 37.95], [0.15, 8.09, 36.4], [4.38, 8.09, 36.4], [2.26, 8.09, 34.81], [2.26, 3.77, 34.81], [2.26, 1.6, 33.26], [2.26, 5.93, 33.26], [0.09, 5.96, 31.61], [4.44, 5.9, 31.58], [8.36, 8.24, 30.16], [4.57, 8.2, 30.16], [2.2, 7.74, 29.06], [2.14, 3.42, 28.54], [2.55, 5.7, 27.43], [6.5, 5.95, 49.77], [4.69, 1.61, 50.61], [8.32, 1.61, 50.6], [4.39, 3.77, 49.01], [0.15, 3.77, 49.01], [6.51, 3.81, 47.37], [6.51, 8.06, 47.37], [6.5, 5.93, 45.82], [6.5, 1.6, 45.82], [4.38, 1.6, 44.23], [0.15, 1.6, 44.23], [4.38, 3.77, 42.68], [0.15, 3.77, 42.68], [6.5, 3.77, 41.09], [6.5, 8.09, 41.09], [6.5, 5.93, 39.54], [6.5, 1.6, 39.54], [4.38, 1.6, 37.95], [0.15, 1.6, 37.95], [4.38, 3.77, 36.4], [0.15, 3.77, 36.4], [6.5, 3.77, 34.81], [6.5, 8.09, 34.81], [6.5, 5.93, 33.26], [6.5, 1.6, 33.26], [4.38, 1.66, 31.72], [0.15, 1.66, 31.76], [4.37, 3.69, 29.97], [0.06, 3.72, 30.11], [6.55, 3.07, 28.43], [6.49, 0.13, 28.34], [6.99, 3.33, 25.65]], "relaxed_positions_A": [[8.24, 7.53, 6.99], [7.15, 3.6, 7.32], [8.37, 4.79, 7.83], [5.81, 4.05, 8.41], [8.11, 6.5, 8.2], [7.86, 2.22, 8.27], [6.46, 6.48, 8.82], [1.86, 1.46, 9.53], [4.45, 1.48, 9.22], [0.74, 6.54, 9.52], [5.69, 5.18, 9.77], [0.13, 1.79, 9.73], [2.02, 0.06, 9.39], [8.09, 0.26, 10.19], [4.34, 4.17, 10.39], [6.99, 4.86, 10.82], [4.52, 2.4, 10.53], [1.08, 7.85, 10.74], [4.89, 6.61, 10.53], [0.18, 3.01, 10.9], [6.2, 2.31, 11.05], [2.28, 6.56, 11.37], [8.23, 7.18, 11.75], [3.42, 2.22, 11.84], [7.19, 3.47, 11.98], [3.87, 6.8, 11.88], [1.51, 0.39, 12.03], [4.18, 8.44, 12.19], [8.46, 4.49, 12.82], [5.8, 3.92, 13.0], [8.19, 6.15, 13.08], [2.95, 0.87, 13.01], [7.58, 2.06, 13.08], [4.06, 5.78, 13.2], [6.56, 6.48, 13.44], [1.91, 2.15, 13.84], [4.42, 1.45, 13.99], [0.92, 6.44, 14.17], [5.53, 5.18, 14.23], [0.28, 1.87, 14.26], [2.68, 8.29, 14.35], [0.04, 0.21, 14.56], [4.28, 4.12, 15.04], [6.92, 4.7, 15.25], [4.52, 2.46, 15.34], [1.29, 7.8, 15.37], [5.16, 6.54, 15.43], [0.18, 2.88, 15.61], [6.15, 2.18, 15.76], [2.33, 6.5, 16.16], [8.29, 7.21, 16.31], [3.31, 2.22, 16.49], [7.19, 3.48, 16.55], [3.96, 6.78, 16.58], [1.56, 0.37, 16.67], [4.2, 8.45, 16.88], [8.44, 4.53, 17.36], [5.79, 3.96, 17.57], [8.2, 6.2, 17.66], [2.95, 0.85, 17.69], [7.55, 2.11, 17.74], [4.06, 5.78, 17.93], [6.56, 6.48, 18.08], [1.91, 2.15, 18.47], [4.42, 1.45, 18.62], [0.92, 6.44, 18.81], [5.53, 5.18, 18.87], [0.28, 1.87, 18.89], [2.68, 8.29, 18.98], [0.04, 0.21, 19.19], [4.28, 4.12, 19.68], [6.92, 4.7, 19.89], [4.52, 2.46, 19.98], [1.29, 7.8, 20.0], [5.16, 6.54, 20.06], [0.18, 2.88, 20.25], [6.15, 2.18, 20.4], [2.33, 6.51, 20.78], [8.29, 7.21, 20.9], [3.35, 2.18, 21.14], [7.18, 3.47, 21.18], [3.95, 6.78, 21.2], [1.55, 0.35, 21.33], [4.18, 8.41, 21.61], [8.43, 4.51, 21.97], [5.81, 3.93, 22.25], [8.18, 6.18, 22.21], [2.91, 0.83, 22.37], [7.56, 2.15, 22.41], [4.04, 5.73, 22.51], [6.54, 6.46, 22.55], [1.89, 2.16, 23.12], [4.35, 1.45, 23.35], [0.8, 6.42, 23.43], [5.54, 5.24, 23.46], [0.27, 1.93, 23.58], [2.56, 8.33, 23.72], [8.37, 0.31, 23.9], [4.28, 4.2, 24.33], [6.78, 4.88, 24.63], [4.46, 2.53, 24.64], [1.1, 7.82, 24.66], [5.17, 6.83, 24.44], [0.17, 2.92, 24.93], [5.99, 2.23, 25.24], [2.75, 6.3, 25.92], [3.37, 2.44, 25.94], [4.31, 7.03, 25.84], [1.37, 0.72, 26.21], [4.21, 8.7, 26.11], [2.79, 1.03, 27.01], [4.86, 6.15, 27.21], [2.66, 1.67, 49.81], [0.84, 5.98, 50.65], [4.47, 5.99, 50.65], [0.55, 8.15, 49.06], [4.78, 8.15, 49.06], [2.66, 8.18, 47.41], [2.67, 3.78, 47.42], [2.66, 1.65, 45.86], [2.66, 5.98, 45.86], [0.54, 5.98, 44.27], [4.78, 5.98, 44.27], [0.54, 8.14, 42.72], [4.78, 8.14, 42.72], [2.66, 8.14, 41.13], [2.66, 3.81, 41.13], [2.66, 1.65, 39.58], [2.66, 5.98, 39.58], [0.54, 5.98, 37.99], [4.78, 5.98, 37.99], [0.54, 8.14, 36.44], [4.78, 8.14, 36.44], [2.66, 8.14, 34.85], [2.66, 3.81, 34.85], [2.66, 1.65, 33.3], [2.66, 5.98, 33.3], [0.49, 5.99, 31.62], [4.82, 5.94, 31.62], [8.7, 8.28, 30.16], [5.02, 8.24, 30.17], [2.62, 7.86, 29.09], [2.6, 3.42, 28.69], [3.12, 5.68, 27.58], [6.9, 6.0, 49.81], [5.08, 1.65, 50.65], [8.71, 1.66, 50.65], [4.79, 3.82, 49.06], [0.54, 3.82, 49.06], [6.9, 3.85, 47.41], [6.9, 8.1, 47.42], [6.89, 5.98, 45.86], [6.89, 1.65, 45.86], [4.78, 1.65, 44.27], [0.54, 1.65, 44.27], [4.78, 3.81, 42.72], [0.54, 3.81, 42.72], [6.89, 3.81, 41.13], [6.89, 8.14, 41.13], [6.89, 5.98, 39.58], [6.89, 1.65, 39.58], [4.78, 1.65, 37.99], [0.54, 1.65, 37.99], [4.78, 3.81, 36.44], [0.54, 3.81, 36.44], [6.89, 3.81, 34.85], [6.89, 8.14, 34.85], [6.89, 5.98, 33.3], [6.89, 1.65, 33.3], [4.78, 1.66, 31.78], [0.53, 1.67, 31.79], [4.85, 3.69, 30.08], [0.4, 3.72, 30.14], [6.92, 3.12, 28.39], [6.87, 0.17, 28.28], [7.14, 3.5, 25.59]], "largest_force_eV_per_A": 0.079}, "notes_on_the_results": {"warnings": ["As₂O₅'s bare levels, and so the dipole, are those of its partly filled plane, and may be far from a real surface's. So may the line-up, where the crystals hardly bond.", "Alone, the slab of AlSb has states deep in its gap, as a face that isn't fully reconstructed does. Its bare levels, the dipole and the work may therefore be far from a real surface's, and so may the line-up where the crystals hardly bond.", "The joined cell has rearranged, moving an atom of Al in AlSb by 2.4 Å, and another search could end elsewhere.", "The crystals have begun to react or mix, and the values include that. These atoms have lost at least half of their shortest bonds to their own crystal, and are bonded to the other: 1 O of As₂O₅ (from As to Al) and 1 Al of AlSb (from Sb to O).", "Alone, the slab of AlSb has rearranged, moving an atom of Al by 1.9 Å. Its bare levels are that slab's, and the work is measured against it.", "The method joins the film to the table's slab again only where under 0.5 J/m² of work is left, so this joined cell is the search's own, and may not be the lowest. A lower one would have a higher work, and could have another line-up and dipole.", "The comparison with measurements had each search's own bare slabs and joined cell, so it doesn't test a work that is found this way."], "why_null": "Values of other_endings that aren't known to be sound are left out."}, "run_times": ["structure search with the learned potential PET-MAD and D3 (176 atoms): 1,021 s on 16 vCPUs (AMD EPYC).", "r²SCAN+rVV10 potentials and edges of a bulk crystal in our DFT code, 2 runs (2 to 28 atoms): 8 to 23 s each on 16 vCPUs (AMD EPYC, Intel Xeon).", "HSE06 band edges of a bulk crystal in our DFT code (28 atoms): 14 s on 60 vCPUs (AMD EPYC).", "HSE06 band edges of a bulk crystal in our DFT code (2 atoms): 15 s on 16 vCPUs (AMD EPYC).", "r²SCAN+rVV10 relaxation of a slab in our DFT code, 8 runs (64 to 176 atoms): 43 to 1,166 s each on 16 vCPUs (AMD EPYC, Intel Xeon).", "r²SCAN+rVV10 single point of a slab in our DFT code, 8 runs (64 to 176 atoms): 90 to 525 s each on 16 vCPUs (AMD EPYC, Intel Xeon).", "r²SCAN+rVV10 single point of the table's slab in our DFT code (112 atoms): 297 s on 16 vCPUs (Intel Xeon).", "HSE06 band edges of As₂O₅, at listed points and over the zone, in our DFT code (28 atoms): 21 s on 16 vCPUs (AMD EPYC).", "HSE06 band edges of AlSb, at listed points and over the zone, in our DFT code (2 atoms): 10 s on 16 vCPUs (AMD EPYC)."]}